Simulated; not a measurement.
{"series": "Diffusion of Ag along the Σ3 (111)[1-10] symmetric tilt boundary of metals", "what_changes": "the host", "about": "These values are gathered from the members' own records, and the series may have further members that aren't given here. A pair of members is compared in the methods that have both. The methods disagree on it if two put it in opposite orders, each by more than any stated margin, and it's otherwise too close to tell if one is within that margin. Signs are counted likewise. A percentage is null where the mean size is within the margin. Agreement between methods doesn't show that they're right.", "quantities": [{"quantity": "activation energy in the easiest direction, in eV", "methods_and_checks": ["r²SCAN forms and saddles in the DFT code, from a learned potential's search, with the other methods as single points on those structures, scaled to their own lattices. They're at 0 K, with one defect in a small periodic cell. Each activation energy counts from the lowest state in its own cell, so a boundary that binds the mover can have a higher one than the crystal and still carry more. H, B, C, N and O were made to travel only as interstitials. This sort missed its lab check, of activation energies in metals. Differences between guests in one metal were off by 0.41 eV, or 148% of their measured size. Differences between metals' self-diffusion were off by 0.50 eV, or 54% of their measured size. Most guests' measurements are of the triple product, which includes segregation, and were compared with the route's top over the guest in the perfect crystal. The median of three of our higher-energy boundaries stood for a polycrystal. Each was taken in its easiest direction, though a real polycrystal needs the harder ones too."], "members": [{"member": "Cu (fcc)", "r²SCAN": 1.78, "PBEsol": 1.9, "RPBE": 1.53}, {"member": "Mo (bcc)", "r²SCAN": 2.31, "PBEsol": 2.13, "RPBE": 2.04}, {"member": "Rh (fcc)", "r²SCAN": 3.09, "PBEsol": 3.44, "RPBE": 2.86}], "agreement": {"margin": 0.05, "all methods": {"on_each_member's_sign": {"agree": 3, "disagree": 0}, "on_each_pair's_order": {"agree": 3, "disagree": 0}}, "PBEsol against r²SCAN": {"on_each_member's_sign": {"agree": 3, "disagree": 0}, "on_each_pair's_order": {"agree": 3, "disagree": 0}, "mean_difference": 0.0967, "mean_absolute_difference_as_percent_of_the_mean_size": 9.1, "mean_absolute_difference_in_changes_between_members_as_percent_of_their_mean_size": 40.5}, "RPBE against r²SCAN": {"on_each_member's_sign": {"agree": 3, "disagree": 0}, "on_each_pair's_order": {"agree": 3, "disagree": 0}, "mean_difference": -0.25, "mean_absolute_difference_as_percent_of_the_mean_size": 10.4, "mean_absolute_difference_in_changes_between_members_as_percent_of_their_mean_size": 3.1}}}, {"quantity": "segregation energy of the lowest state, in eV (negative where it's bound)", "methods_and_checks": ["r²SCAN forms and saddles in the DFT code, from a learned potential's search, with the other methods as single points on those structures, scaled to their own lattices. They're at 0 K, with one defect in a small periodic cell. Each activation energy counts from the lowest state in its own cell, so a boundary that binds the mover can have a higher one than the crystal and still carry more. H, B, C, N and O were made to travel only as interstitials. This sort missed its lab check, of activation energies in metals. Differences between guests in one metal were off by 0.41 eV, or 148% of their measured size. Differences between metals' self-diffusion were off by 0.50 eV, or 54% of their measured size. Most guests' measurements are of the triple product, which includes segregation, and were compared with the route's top over the guest in the perfect crystal. The median of three of our higher-energy boundaries stood for a polycrystal. Each was taken in its easiest direction, though a real polycrystal needs the harder ones too."], "members": [{"member": "Cu (fcc)", "r²SCAN": 0.0, "PBEsol": 0.0, "RPBE": 0.0}, {"member": "Mo (bcc)", "r²SCAN": -1.31, "PBEsol": -1.16, "RPBE": -1.21}, {"member": "Rh (fcc)", "r²SCAN": -0.09, "PBEsol": -0.08, "RPBE": -0.08}], "agreement": {"margin": 0.05, "all methods": {"on_each_member's_sign": {"agree": 2, "disagree": 0, "too_close_to_tell": 1}, "on_each_pair's_order": {"agree": 3, "disagree": 0}}, "PBEsol against r²SCAN": {"on_each_member's_sign": {"agree": 2, "disagree": 0, "too_close_to_tell": 1}, "on_each_pair's_order": {"agree": 3, "disagree": 0}, "mean_difference": 0.0533, "mean_absolute_difference_as_percent_of_the_mean_size": 11.4, "mean_absolute_difference_in_changes_between_members_as_percent_of_their_mean_size": 11.5}, "RPBE against r²SCAN": {"on_each_member's_sign": {"agree": 2, "disagree": 0, "too_close_to_tell": 1}, "on_each_pair's_order": {"agree": 3, "disagree": 0}, "mean_difference": 0.0367, "mean_absolute_difference_as_percent_of_the_mean_size": 7.9, "mean_absolute_difference_in_changes_between_members_as_percent_of_their_mean_size": 7.6}}}, {"quantity": "activation energy in the easiest direction less the perfect crystal's, in eV", "methods_and_checks": ["r²SCAN forms and saddles in the DFT code, from a learned potential's search, with the other methods as single points on those structures, scaled to their own lattices. They're at 0 K, with one defect in a small periodic cell. Each activation energy counts from the lowest state in its own cell, so a boundary that binds the mover can have a higher one than the crystal and still carry more. H, B, C, N and O were made to travel only as interstitials. This sort missed its lab check, of activation energies in metals. Differences between guests in one metal were off by 0.41 eV, or 148% of their measured size. Differences between metals' self-diffusion were off by 0.50 eV, or 54% of their measured size. Most guests' measurements are of the triple product, which includes segregation, and were compared with the route's top over the guest in the perfect crystal. The median of three of our higher-energy boundaries stood for a polycrystal. Each was taken in its easiest direction, though a real polycrystal needs the harder ones too."], "members": [{"member": "Cu (fcc)", "r²SCAN": -0.02, "PBEsol": -0.02, "RPBE": -0.03}, {"member": "Mo (bcc)", "r²SCAN": -1.65, "PBEsol": -1.66, "RPBE": -1.49}, {"member": "Rh (fcc)", "r²SCAN": -0.37, "PBEsol": -0.39, "RPBE": -0.34}], "agreement": {"margin": 0.05, "all methods": {"on_each_member's_sign": {"agree": 2, "disagree": 0, "too_close_to_tell": 1}, "on_each_pair's_order": {"agree": 3, "disagree": 0}}, "PBEsol against r²SCAN": {"on_each_member's_sign": {"agree": 2, "disagree": 0, "too_close_to_tell": 1}, "on_each_pair's_order": {"agree": 3, "disagree": 0}, "mean_difference": -0.01, "mean_absolute_difference_as_percent_of_the_mean_size": 1.5, "mean_absolute_difference_in_changes_between_members_as_percent_of_their_mean_size": 1.2}, "RPBE against r²SCAN": {"on_each_member's_sign": {"agree": 2, "disagree": 0, "too_close_to_tell": 1}, "on_each_pair's_order": {"agree": 3, "disagree": 0}, "mean_difference": 0.06, "mean_absolute_difference_as_percent_of_the_mean_size": 9.8, "mean_absolute_difference_in_changes_between_members_as_percent_of_their_mean_size": 10.4}}}, {"quantity": "activation energy of that mover's dilute flux in the easiest direction less the perfect crystal's, in eV (with the segregation energy counted)", "methods_and_checks": ["r²SCAN forms and saddles in the DFT code, from a learned potential's search, with the other methods as single points on those structures, scaled to their own lattices. They're at 0 K, with one defect in a small periodic cell. Each activation energy counts from the lowest state in its own cell, so a boundary that binds the mover can have a higher one than the crystal and still carry more. H, B, C, N and O were made to travel only as interstitials. This sort missed its lab check, of activation energies in metals. Differences between guests in one metal were off by 0.41 eV, or 148% of their measured size. Differences between metals' self-diffusion were off by 0.50 eV, or 54% of their measured size. Most guests' measurements are of the triple product, which includes segregation, and were compared with the route's top over the guest in the perfect crystal. The median of three of our higher-energy boundaries stood for a polycrystal. Each was taken in its easiest direction, though a real polycrystal needs the harder ones too."], "members": [{"member": "Cu (fcc)", "r²SCAN": -0.02, "PBEsol": -0.02, "RPBE": -0.03}, {"member": "Mo (bcc)", "r²SCAN": -2.96, "PBEsol": -2.82, "RPBE": -2.69}, {"member": "Rh (fcc)", "r²SCAN": -0.46, "PBEsol": -0.47, "RPBE": -0.41}], "agreement": {"margin": 0.05, "all methods": {"on_each_member's_sign": {"agree": 2, "disagree": 0, "too_close_to_tell": 1}, "on_each_pair's_order": {"agree": 3, "disagree": 0}}, "PBEsol against r²SCAN": {"on_each_member's_sign": {"agree": 2, "disagree": 0, "too_close_to_tell": 1}, "on_each_pair's_order": {"agree": 3, "disagree": 0}, "mean_difference": 0.0433, "mean_absolute_difference_as_percent_of_the_mean_size": 4.4, "mean_absolute_difference_in_changes_between_members_as_percent_of_their_mean_size": 5.1}, "RPBE against r²SCAN": {"on_each_member's_sign": {"agree": 2, "disagree": 0, "too_close_to_tell": 1}, "on_each_pair's_order": {"agree": 3, "disagree": 0}, "mean_difference": 0.103, "mean_absolute_difference_as_percent_of_the_mean_size": 9.6, "mean_absolute_difference_in_changes_between_members_as_percent_of_their_mean_size": 9.5}}}]}